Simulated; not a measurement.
{"formula": "K3MgIr2O9", "space_group": "P6_3/mmc", "property": "orbital make-up of the electronic states", "method": {"name": "r²SCAN, with Löwdin's projections of the states", "program": "our DFT code", "known_error": "In our tests on 61 crystals, our DFT code and VASP agreed within 0.05 eV on a centre and 1 point on a share nine times in ten, but another choice of orbitals often changes a share by 10 to 60% of itself, and typically moves a centre by 0.1 eV, or by 0.3 for an early metal's d and 0.7 for a metal's p."}, "notes": ["Our DFT code projects the states on free atoms' orbitals, made orthogonal by Löwdin's method, and our own script averages over energy, so counts and shares are approximate.", "A shell's centre is the mean energy of the middle 80% of its filled states, over all its element's atoms, and its marks are the means around their 10% and 90% points. Its count includes its share of the bonds, so a formally empty shell has one too.", "What a shell has below the lowest energy that is counted, as in the 2s bands of N, O and F, is left out, so its count can be short.", "Energies are from the Fermi level, and states are counted down to −12 eV, or −17 for K 3p. A shell may have gaps between its marks, so its centre is a mean and needn't be a level. Weight in a distant band can pull a mark far out, and the centre too.", "Densities of states are of both spins, and are converged to about 5%, except beside narrow peaks and in dips. Those at the Fermi level are averaged over about 0.1 eV, so beside a steep edge they take in its tail.", "The empty d shell of K isn't projected on, though those of Ca, Sr and Ba are. So the other atoms' figures take in part of that weight, and can read up to about a fifth higher than they would beside one of those three.", "The rest of the states lies in shells that aren't named, such as most elements' outer s, or in no orbital, as between the atoms. Most metals' empty p shells aren't projected on, so their neighbours' counts and shares take in part of that weight.", "These states are calculated without spin–orbit coupling, which would split Ir 5d.", "The remaining notes are on the crystal's structure and ground state.", "Without a U, r²SCAN can turn an insulating oxide or halide with moments into a metal.", "The magnetic orders were compared without spin–orbit coupling, which is strong on Ir, and can change which is lowest.", "r²SCAN can give a metal moments that are too large, or that the real one lacks, and can choose the wrong order."], "caution": "The crystal's structure or ground state is in some doubt; see the notes after the results.", "values": {"filled_shells": {"K 3p": {"electrons_per_atom": 6.0, "centre_eV": -12.06, "lower_mark_eV": -12.2, "upper_mark_eV": -11.9}, "Ir 5d": {"electrons_per_atom": 6.0, "centre_eV": -5.42, "lower_mark_eV": -7.2, "upper_mark_eV": -0.5}, "O 2p": {"electrons_per_atom": 4.9, "centre_eV": -3.17, "lower_mark_eV": -6.6, "upper_mark_eV": -0.9}}, "states_at_the_fermi_level_per_eV_per_atom": 0.19, "mean_states_per_eV_per_atom_in_ranges_from_the_fermi_level": {"−1.5 to 0 eV": 0.5, "−0.3 to 0 eV": 0.54, "0 to 0.3 eV": 0.2, "0 to 1.5 eV": 0.31}, "shares_at_the_fermi_level_percent": {"O 2p": 61, "Ir 5d": 37, "the rest": 2}, "states_at_the_fermi_level_per_eV_per_atom_of_its_element": {"Ir 5d": 0.52, "O 2p": 0.19}}, "structure": {"cell": {"a": 5.762, "c": 13.845}, "sites": [["K", "2b", 0, 0, 0.25], ["K", "4f", "1/3", "2/3", 0.1004], ["Mg", "2a", 0, 0, 0], ["Ir", "4f", "1/3", "2/3", 0.6483], ["O", "6h", 0.5251, 0.0502, 0.25], ["O", "12k", 0.1736, 0.3472, 0.5812]], "relaxed_in": "r²SCAN", "starting_structure": "a guess, made by putting other elements into another crystal's structure, and relaxing or resizing it with learned potentials"}, "ground_state": {"method": "r²SCAN", "program": "our DFT code", "energy_above_hull_meV_per_atom": 0, "magnetic_order": "antiferromagnetic", "kind_of_order_is_decided_in_this_method": false}, "notes_on_the_results": {"notes": ["Within 1.5 eV of the Fermi level the density of states, per eV and atom and averaged over about 0.1 eV, is highest (0.97) at +1.10 eV. It stays above half of that from +0.93 to +1.28 eV. Within 1.5 eV of the Fermi level it is lowest (0.005) at the upper end of that range.", "The remaining notes are on the crystal's structure and ground state.", "The magnetic order is undecided, since the states that were compared may fill their orbitals differently.", "In its magnetic order, a distortion strains the crystal by up to 0.5% and shifts atoms by up to 0.07 Å, which is averaged out in the structure that is given.", "Spin–orbit coupling takes the ground state's density of states at the Fermi level from 0.19 to 0.24 per eV per atom."]}, "run_times": {"this_property": ["Our DFT code, r²SCAN single point with density of states (60 atoms, 72 k-points, 420-point k-mesh for the density of states, spin-polarised): 15 min on 16 vCPUs (Intel Xeon)."]}}